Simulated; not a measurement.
{"formula": "Mg3RhPt2", "space_group": "P-3m1", "property": "Bader charges", "method": {"name": "r²SCAN, with Bader's analysis of the density", "program": "our DFT code", "known_error": "In our tests on over 100 crystals, our DFT code's and VASP's mean charges of an element differed by 0.01 e in the median, and by about 0.3 e at most, in perchlorates, where our DFT code's match a calculation with all the electrons."}, "notes": ["Sites are numbered by element in the order of the structure's list, and are given only where an element's atoms differ by 0.05 e or more.", "A Bader charge is not an oxidation state: in a salt it's usually smaller, and in an alloy it also counts how the atoms share the space.", "Our own script averages the atoms' charges, and gives any maximum of the density on a bond between two like atoms of a non-metal or metalloid to those atoms.", "Electrons between the atoms, as in an electride, count as an atom's unless the density has a maximum there.", "The values leave out spin–orbit coupling."], "values": {"mean_charges_e": {"Mg": 1.61, "Rh": -1.27, "Pt": -1.79}, "charges_of_unlike_sites_e": {"Pt1": -1.97, "Pt2": -1.62, "Pt3": -1.78}, "mean_basin_volumes_Å3": {"Mg": 5.0, "Rh": 22.9, "Pt": 26.3}}, "structure": {"cell": {"a": 4.403, "c": 10.78}, "sites": [["Mg", "2c", 0, 0, 0.2477], ["Mg", "2d", "1/3", "2/3", 0.0827], ["Mg", "2d", "1/3", "2/3", 0.5851], ["Rh", "2d", "1/3", "2/3", 0.833], ["Pt", "1a", 0, 0, 0], ["Pt", "1b", 0, 0, 0.5], ["Pt", "2d", "1/3", "2/3", 0.3328]], "relaxed_in": "r²SCAN", "starting_structure": "a guess, made by putting other elements into another crystal's structure, and relaxing or resizing it with learned potentials"}, "ground_state": {"method": "r²SCAN", "program": "our DFT code", "energy_above_hull_meV_per_atom": 0, "magnetic_order": "none"}, "run_times": {"this_property": ["Our DFT code, r²SCAN single point with Bader charges (12 atoms, 605 k-points): 28 s on 4 vCPUs (AMD EPYC)."]}}